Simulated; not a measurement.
{"reaction": "Ru(Me-amd)2(CO) + SiH2Cl2 → Ru(Me-amd)2(SiH2Cl)Cl(CO)", "what": "Oxidative addition in the gas: the metal inserts into the Si–Cl bond of SiH2Cl2.", "abbreviations": {"Me-amd": "N,N'-dimethylacetamidinate, C4H9N2"}, "about": "One reaction of two uncharged molecules in the gas. The first is a precursor for atomic layer or chemical vapour deposition, a fragment of one or the product of its earlier exchanges, and the other a co-reactant, etchant, by-product or radical that it may meet. Such reactions run where doses overlap, and are only analogues of those on a surface. The reaction was listed by rule, so the same pair may react faster in another way, and its molecules may never have been made. Each is taken as a monomer, though some, such as BH3 and many of Al's, dimerise. Formulas show which atoms are joined, and no multiple bonds.", "method": {"program": "PySCF 2.15.1, in Gaussian basis sets with density fitting. Elements beyond Kr have scalar-relativistic core potentials, and lighter ones no relativity.", "search": "The learned potential OrbMol-v2 searched each molecule's shapes, conformers and spins. It sought the path from random guesses with the bonds half made, and by drawing the free molecules together, and followed each saddle down on both sides. Isomers of one complex are taken to interconvert freely.", "structures": "The lowest few forms of each molecule and the lowest path's saddles were relaxed in ωB97X-D3(BJ), in def2-TZVP with def2-SVP on C and H. So were that path's intermediates, and the reactants' complex and the deepest one where the potential binds them by over 34 kJ/mol, in one whole spin. That functional also gave the harmonic vibrations (by finite differences), the dipoles, the Mayer bond orders and the Hirshfeld charges, whose free atoms are spherical, spin-restricted Hartree–Fock ones.", "energies": "Single points on those structures in def2-TZVPD, with no counterpoise correction. ωB97M-V is the main method, and each molecule has the spin that is lowest in it. Open shells are unrestricted, and so is a singlet saddle, pair's complex or molecule with a partly filled d shell, where ωB97X-D3(BJ) finds that lower. Those states were tested for stability only in that functional, from which the others start. The d⁰ molecules of Cr, Ru and Os were tested too, unless a doubt says otherwise, but are taken as open shells only where all four functionals prefer that by 8 kJ/mol or more, since exact exchange favours it. Other singlet molecules are restricted and untested. r²SCAN has no exact exchange, and usually puts barriers too low. Spin–orbit coupling is left out, but for the levels of free O, OH and halogen atoms, which are from separate first-order PBE0 runs in our DFT code.", "thermal_terms": "Ideal gases at 1 bar, of rigid rotors with unscaled harmonic vibrations, each in one conformer. The entropy of modes under about 100 cm⁻¹ is damped by Grimme's formula. All the methods share these terms.", "rates": "Transition-state theory from the free reactants over each saddle, with Eckart's tunnelling. That is in series with their meeting, as hard spheres 5 Å across, and with the products' parting, by detailed balance with such a meeting (or for a single product, with its falling apart at kT/h). They're forward rates, in the limit of high pressure, with any complex in a steady state. An error of 10 kJ/mol changes one eightfold at 300 °C. The shared entropies' error can be tenfold too, and isn't in the spread."}, "known_errors": ["Against measurements on small molecules, ωB97M-V missed three of our five marks. Its reaction enthalpies are off by 7 kJ/mol on average (8%) in 27 cases with no transition metal, which passed, and by 20 (24%) in 14 with one, which missed. Its 16 rates of abstraction are off threefold on average, which passed. Its 12 other rates are off twentyfold, and their changes between like cases by 106%, which missed. The worst are its only two of transition metals: Ti(NMe2)4 with NH3 is ten million times too slow, for no known reason, and Fe(CO)4 with H2, which changes spin, 20,000 times too fast. Its 20 activation energies are off by 7 kJ/mol (42%), which missed. In that order CCSD(T), which lacks that Ti case, is off by 6%, 16%, elevenfold, eightfold and 21%. Four more cases have no calculated rate. Nearly all the rates are of silanes and germanes, and none is of Mo, W, Ru, Rh or Ir, nor of an exchange between centres, a silylation, an addition to an oxo or a transfer of O.", "In 47 random cases with a rate, most of them small, a separate search from other random starts gave one over ten times higher in 1 (2%), by 300,000 times, and over ten times lower in 2.", "DFT refines only the potential's lowest saddle for a stage, unless that fails. "], "molecules": {"Ru(Me-amd)2(CO)": {"spin": "singlet", "charges_e": ["Ru +0.47"], "dipole_D": 2.3, "symmetry_number": 2}, "SiH2Cl2": {"spin": "singlet", "reacting_bonds": ["Si–Cl 2.04 Å, order 1.18"], "charges_e": ["Si +0.35"], "dipole_D": 1.23, "symmetry_number": 2}, "Ru(Me-amd)2(SiH2Cl)Cl(CO)": {"spin": "singlet", "reacting_bonds": ["Ru–Si 2.39 Å, order 0.74", "Ru–Cl 2.42 Å, order 0.69"], "charges_e": ["Ru +0.44"], "dipole_D": 7.2, "symmetry_number": 1}}, "the_parted_bond_in_the_product": "Si–Cl 2.53 Å, order 0.36", "reaction_enthalpy_at_298_K_kJ_mol": {"ωB97M-V": -46.4, "PW6B95-D3(BJ)": -44.5, "PBE0-D3(BJ)": -48.3, "r²SCAN-D4": -57.4, "range": "12.9 kJ/mol, 26% of their mean size", "signs": "agree"}, "of_which_zero_point_kJ_mol": 12.7, "reaction_entropy_at_298_K_J_mol_K": -209.2, "ωB97M-V_reaction_free_energy_at_1_bar_kJ_mol": {"100 °C": 31.1, "200 °C": 50.7, "300 °C": 70.0, "400 °C": 88.9}, "paths": [{"whole_spin": "singlet", "tries": 244, "path": "The lowest found. A lower one may exist.", "stages": [{"saddle_between": "the reactants' complex and the product, by descents on the potential, whose saddle is like this one", "imaginary_mode_cm-1": "69i", "enthalpy_over_the_free_reactants_at_298_K_kJ_mol": {"ωB97M-V": -11.8, "PW6B95-D3(BJ)": -14.0, "PBE0-D3(BJ)": -14.2, "r²SCAN-D4": -20.7, "range": "8.9 kJ/mol, 59% of their mean size", "signs": "agree"}, "of_which_zero_point_kJ_mol": 10.2, "entropy_at_298_K_J_mol_K": -214.2, "parting": ["Si–Cl 2.18 Å, order 0.81"], "forming": ["Ru–Si 2.60 Å, order 0.49", "Ru–Cl 2.45 Å, order 0.51"], "charge_on_the_first_reactants_atoms_e": 0.18, "structure_Å": "Ru 0.00 0.00 0.00; C 0.23 2.22 -2.48; H 0.10 1.53 -3.34; H 1.31 2.37 -2.35; H -0.21 3.19 -2.76; N -0.33 1.66 -1.28; C -1.57 1.82 -0.85; C -2.61 2.72 -1.45; H -2.15 3.51 -2.06; H -3.28 2.13 -2.09; H -3.22 3.19 -0.66; N -1.78 1.02 0.20; C -3.05 0.72 0.79; H -3.76 1.56 0.69; H -3.52 -0.17 0.34; H -2.92 0.52 1.87; C 3.21 -0.31 -1.14; H 3.33 -1.40 -1.20; H 3.01 0.05 -2.16; H 4.17 0.10 -0.81; N 2.14 0.04 -0.23; C 2.23 1.08 0.59; C 3.44 1.93 0.80; H 4.33 1.31 1.01; H 3.65 2.53 -0.10; H 3.30 2.62 1.64; N 1.06 1.25 1.18; C 0.60 2.36 1.97; H 0.11 3.13 1.35; H -0.14 2.01 2.70; H 1.43 2.84 2.53; C -0.14 -1.19 1.41; O -0.26 -1.86 2.34; Cl -1.32 -1.29 -1.62; Si 0.60 -2.23 -1.19; H 1.53 -2.60 -0.10; H 1.32 -1.81 -2.40; Cl -0.11 -4.17 -1.55"}], "lowest_complexes_found": [{"what": "the reactants' complex", "enthalpy_over_the_free_reactants_at_298_K_kJ_mol": {"ωB97M-V": -136.9, "PW6B95-D3(BJ)": -129.9, "PBE0-D3(BJ)": -139.0, "r²SCAN-D4": -136.8, "range": "9.1 kJ/mol, 7% of their mean size", "signs": "agree"}, "entropy_at_298_K_J_mol_K": -205.4, "parting": ["Si–Cl 2.13 Å, order 1.04"], "forming": ["Ru–Si 2.35 Å, order 0.68", "Ru–Cl 3.74 Å, order 0.05"], "other_bonds_between_the_two": ["Ru–H 1.61 Å, order 0.59", "N–Si 2.11 Å, order 0.44"], "charge_on_the_first_reactants_atoms_e": 0.29}]}], "rates": {"°C": [100, 200, 300, 400], "log10_rate_constant_cm3_per_molecule_and_s": {"ωB97M-V": [-15.9, -16.0, -16.0, -16.0], "PW6B95-D3(BJ)": [-15.6, -15.7, -15.8, -15.8], "PBE0-D3(BJ)": [-15.6, -15.7, -15.8, -15.8], "r²SCAN-D4": [-14.6, -15.0, -15.2, -15.3], "range": [1.3, 1.0, 0.8, 0.7]}, "ωB97M-V_log10_chance_per_collision": [-6.3, -6.4, -6.5, -6.5], "ωB97M-V_limited_at_300_°C_by": "a saddle", "ωB97M-V_tunnelling_factor_at_the_highest_saddle": [1.0, 1.0, 1.0, 1.0]}, "doubts": ["A single product has to lose its energy in collisions, so at a reactor's low pressure the rate can be far lower, or the product may fall apart in another way.", "Some of these results are doubtful; see the notes after them."], "notes_on_the_results": {"doubts": ["In ωB97X-D3(BJ) Ru(Me-amd)2(SiH2Cl)Cl(CO) has a singlet form at least 59 kJ/mol lower, in which a new N–Si bond has formed, so it may not last.", "Its highest saddle lies below the free reactants in electronic energy, where transition-state theory overstates the rate. No barrier was sought on the way into the complex before it.", "At 100 °C and 1 bar a complex's free energy in ωB97M-V is 60 kJ/mol under both the free reactants' and the products'. So once collisions have cooled it the pair can be held there, and the products may come far more slowly than this rate, which counts only free reactants.", "In the product the parted bond is only 0.49 Å longer than it was, so some of it remains, as a bridge or as in a σ complex."]}, "run_times": ["search over shapes, conformers and spins, with the learned potential OrbMol-v2, 2 runs (33 to 38 atoms): 243 to 447 s each on 16 vCPUs (AMD EPYC).", "ωB97X-D3(BJ) relaxations and vibrations, and single points in four functionals, in PySCF (33 atoms): 13,255 s on 16 vCPUs (AMD EPYC).", "search over shapes, conformers and spins, with the learned potential OrbMol-v2 (5 atoms): 13 s on 4 vCPUs (Intel Xeon).", "ωB97X-D3(BJ) relaxations and vibrations, and single points in four functionals, in PySCF (5 atoms): 66 s on 4 vCPUs (AMD EPYC).", "ωB97X-D3(BJ) relaxations and vibrations, and single points in four functionals, in PySCF (38 atoms): 14,588 s on 32 vCPUs (AMD EPYC).", "search for a reaction's path, with the learned potential OrbMol-v2, 2 runs (38 atoms): 2,941 to 3,830 s each on 16 vCPUs (AMD EPYC).", "ωB97X-D3(BJ) saddle search and vibrations, and single points in four functionals, in PySCF (38 atoms): 7,968 s on 32 vCPUs (AMD EPYC).", "ωB97X-D3(BJ) relaxation of a complex, its vibrations, and single points in four functionals, in PySCF (38 atoms): 13,077 s on 32 vCPUs (AMD EPYC)."]}